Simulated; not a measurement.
{"series": "Adsorption of Si2Cl6 on Si(111)", "what_changes": "how the surface is ended", "about": "These values are gathered from the members' own records, and the series may have further members that aren't given here. A pair of members is compared in the methods that have both. The methods disagree on it if two put it in opposite orders, each by more than any stated margin, and it's otherwise too close to tell if one is within that margin. Signs are counted likewise. A percentage is null where the mean size is within the margin. Agreement between methods doesn't show that they're right.", "quantities": [{"quantity": "adsorption energy, in eV", "methods_and_checks": ["Plane-wave PAW DFT, with one adsorbate in a periodic slab's cell. A learned potential proposed the poses, r²SCAN+rVV10 relaxed the best, and the other functionals took its lowest structure, which they relaxed again on metals and left as it was elsewhere, so another form may be lower in them. Each value is for the lowest structure found in which the adsorbate stays whole, counted from the clean slab and the free adsorbate, and is negative for binding. A member that reacted in every start, or in effect in its lowest structure, is missing. Reactions weren't searched for and no barrier was calculated, so a member with no remark on a lower product may be only metastable too. Members can also differ in their cell, as each one's coverage shows, and unlike surfaces in their slab's thickness and in how fully they're ended."], "members": [{"member": "Si(111), with one CH₃ on each top Si atom", "note": "0.9 per nm²; no bond to the surface; its class is unchecked against measurements", "r²SCAN+rVV10": -0.4, "rev-vdW-DF2": -0.36, "RPBE-D3": -0.35, "HSE06-D3": -0.47, "ωB97M-V": -0.47}, {"member": "Si(111), with one Cl on each top Si atom", "note": "0.9 per nm²; no bond to the surface; its class is unchecked against measurements", "r²SCAN+rVV10": -0.36, "rev-vdW-DF2": -0.33, "RPBE-D3": -0.32, "HSE06-D3": -0.45, "ωB97M-V": -0.41}, {"member": "Si(111), with one H on each top Si atom", "note": "0.9 per nm²; no bond to the surface; its class is unchecked against measurements", "r²SCAN+rVV10": -0.31, "rev-vdW-DF2": -0.34, "RPBE-D3": -0.35, "HSE06-D3": -0.49, "ωB97M-V": -0.41}], "agreement": {"margin": 0.05, "all methods": {"on_each_member's_sign": {"agree": 3, "disagree": 0}, "on_each_pair's_order": {"agree": 0, "disagree": 0, "too_close_to_tell": 3}}, "rev-vdW-DF2 against r²SCAN+rVV10": {"on_each_member's_sign": {"agree": 3, "disagree": 0}, "on_each_pair's_order": {"agree": 0, "disagree": 0, "too_close_to_tell": 3}, "mean_difference": 0.0133, "mean_absolute_difference_as_percent_of_the_mean_size": 9.3, "mean_absolute_difference_in_changes_between_members_as_percent_of_their_mean_size": 77.8}, "RPBE-D3 against r²SCAN+rVV10": {"on_each_member's_sign": {"agree": 3, "disagree": 0}, "on_each_pair's_order": {"agree": 0, "disagree": 0, "too_close_to_tell": 3}, "mean_difference": 0.0167, "mean_absolute_difference_as_percent_of_the_mean_size": 12.1, "mean_absolute_difference_in_changes_between_members_as_percent_of_their_mean_size": 100.0}, "HSE06-D3 against r²SCAN+rVV10": {"on_each_member's_sign": {"agree": 3, "disagree": 0}, "on_each_pair's_order": {"agree": 0, "disagree": 0, "too_close_to_tell": 3}, "mean_difference": -0.113, "mean_absolute_difference_as_percent_of_the_mean_size": 31.8, "mean_absolute_difference_in_changes_between_members_as_percent_of_their_mean_size": 122.2}, "ωB97M-V against r²SCAN+rVV10": {"on_each_member's_sign": {"agree": 3, "disagree": 0}, "on_each_pair's_order": {"agree": 1, "disagree": 0, "too_close_to_tell": 2}, "mean_difference": -0.0733, "mean_absolute_difference_as_percent_of_the_mean_size": 20.6, "mean_absolute_difference_in_changes_between_members_as_percent_of_their_mean_size": 55.6}}}]}